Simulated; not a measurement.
{"formula": "CuAlAt4", "space_group": "I-4", "property": "Bader charges", "method": {"name": "r²SCAN+rVV10, with Bader's analysis of the density", "program": "our DFT code", "known_error": "In our tests on over 100 crystals, our DFT code's and VASP's mean charges of an element differed by 0.01 e in the median, and by about 0.3 e at most, in perchlorates, where our DFT code's match a calculation with all the electrons."}, "notes": ["A Bader charge is not an oxidation state: in a salt it's usually smaller, and in an alloy it also counts how the atoms share the space.", "Our own script averages the atoms' charges, and gives any maximum of the density on a bond between two like atoms of a non-metal or metalloid to those atoms.", "The values leave out spin–orbit coupling.", "The remaining notes are on the crystal's structure and ground state.", "Nearly all the compounds of At from which the hull is built are copies of like elements' compounds, so a missing competing phase is likelier than usual.", "Spin–orbit coupling, left out unless a result names it, is strong in At. In our r²SCAN tests it raised four astatides' formation energies by 0.2 eV per At atom, lowered KAtF₄'s by as much, and narrowed the astatides' gaps by up to 0.9 eV.", "The gap in r²SCAN+rVV10 is typically 20 to 30% too narrow, by our tests.", "With spin–orbit coupling a gap in r²SCAN+rVV10 is usually too narrow, so it needn't be nearer the real one than the gap without."], "structure": {"cell": {"a": 6.267, "c": 11.75}, "sites": [["Cu", "2a", 0, 0, 0], ["Al", "2c", 0, 0.5, 0.25], ["At", "8g", 0.2555, 0.2569, 0.1228]], "relaxed_in": "r²SCAN+rVV10", "starting_structure": "a guess, made by putting other elements into another crystal's structure, with its cell estimated from like compounds, by learned potentials and a fit to DFT's volumes"}, "values": {"mean_charges_e": {"Cu": 0.28, "Al": 2.0, "At": -0.57}, "mean_basin_volumes_Å3": {"Cu": 18.1, "Al": 8.6, "At": 51.0}}, "ground_state": {"method": "r²SCAN+rVV10", "program": "our DFT code", "energy_above_hull_meV_per_atom": 0, "magnetic_order": "none"}, "run_times": {"this_property": ["Our DFT code, r²SCAN+rVV10 single point with Bader charges (6 atoms, 200 k-points): 63 s on 4 vCPUs (Intel Xeon)."]}}